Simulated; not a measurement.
{"property": "local vibrational modes of a defect", "host": "hexagonal La₂O₃", "formula": "La2O3", "defect": "Si on a site of La paired with Sr on a site of La", "symbol": "Si_La–Sr_La", "charge": "0", "space_group_of_the_host": "P-3m1", "series": ["Local modes of Si on a site of La paired with another defect, in hexagonal La₂O₃", "Local modes of Si_La–Sr_La in hexagonal La₂O₃, by charge", "Local modes of Si_La–Sr_La(0) across hosts"], "method": "Every value is calculated by DFT, and not measured, in the plane-wave PAW program VASP 6.6.1, and is in the meta-GGA r²SCAN unless it's under another method's name. The cell has 70 sites, on the lattice of r²SCAN in our DFT code, with one mean-value k-point, a cutoff of 500 eV and the PAW files La_GW, O_GW_new, Si and Sr_sv_GW. Each run began with a rough one in PBEsol. The form and spin that it starts from were the lowest at this charge in HSE06, in a search of many sites, shapes and spins in our DFT code, on an earlier build, in which this charge is stable for some Fermi levels. That leaves out states whose carrier spreads into the host's bands. Such a search misses a lower form in about 4% of cases. r²SCAN relaxed that start, and moved the light atom (Si#1) by ±0.02 Å along three axes. The other force constants began as the perfect supercell's in r²SCAN, with guessed springs for new bonds. Those that a local mode needs were then calculated, by further moves along it, until at least 95% of it lay along calculated moves. That analysis is by our own code. To compare methods, the screened hybrid HSE06 and the GGAs PBEsol and RPBE were each set to relax the defect in that cell, and to move it there along the highest of those modes, up to three (only the highest of a degenerate set), allowing for a small change in their shape. All keep that one lattice. Each method's own would change its values. There is no dispersion term, spin–orbit coupling, temperature or zero-point expansion of the lattice.", "lab_check": "For modes of heavier atoms, r²SCAN passed a check against 45 measured lines in semiconductors, with none in an oxide. It found no mode for one. Its harmonic values of the rest were 2.0% off on average and 9% at worst, and its changes between defects in one host were 8% off, with the right sign in 269 of the 270 that were over 3%. HSE06 was about 2% off, and PBEsol and RPBE 3 to 4% too low. Over both H and heavier atoms, 45 isotope shifts were 4.6% off. Most of the measured lines were read in abstracts, reviews and tables, and no mode in a gap of the host's bands was among them.", "known_error": "In 95 defects in oxides, nitrides and other crystals with wide gaps, a cell of about twice this size changed local modes by 0.5% on average and 2.6% at most, but for one that relaxed otherwise. A 2×2×2 k-mesh changed those of about 120 defects by 0.2% on average and 3% at most. Harder PAW files at 950 eV changed 115 defects' modes by 0.5% on average and 7% at most. Moving every atom changed three defects' by at most 0.2%. A mode near a band's edge can count as local in one cell and not in another, and one can be missed if it's weakly localised, above all in a gap, or if it lies mostly on a displaced neighbour. Under 1,000 cm⁻¹ HSE06's values, which come from its forces, are now and then rough. ", "definitions": "A local mode here lies outside the perfect crystal's phonon bands (over 1% above their top, or in a gap and 2.5% clear of them), and has at least 30% of its kinetic energy on the light atoms and their neighbours. The defect's other atoms may have modes of their own, which are given apart, and only where they were calculated and lie over 2% above the bands. The point group is that of the atoms within about 3 Å of the defect, to 0.05 Å. Modes that it makes degenerate are given as one, at their mean, since the cell's shape and its k-points can split them, and can lower the point group too. Wavenumbers are harmonic unless they're called anharmonic, and are for each element's commonest isotope. Whether a mode shows in infrared absorption or Raman scattering isn't calculated. A light atom's force constants and own wavenumbers are with every other atom held, along its three principal axes, and aren't lines of a spectrum. Its quartiles are those of the wavenumbers among which its kinetic energy along that axis is shared once all atoms move. Inside the host's bands these are rough, since they rest mostly on the perfect crystal's force constants, and are no sharp lines. A small v is a vacancy.", "structure_in_r²SCAN": {"shape": "One Si lies 0.86 Å from a 7-fold site of La, with 4 O at 1.65 to 1.67 Å. One Sr lies on a 7-fold site of La, with 7 O at 2.40 to 2.97 Å. Those two atoms are 3.38 Å apart.", "point_group": "C1, but within 0.15 Å of Cs", "atoms_Å": {"Si#1": "0.000 0.000 0.000", "O#2": "-1.381 0.802 0.402", "O#3": "1.410 0.781 0.368", "O#4": "-0.012 -1.627 0.311", "O#5": "0.002 0.021 -1.667"}, "largest_force_left_eV/Å": 0.006}, "electrons_in_r²SCAN": {"net_spin_μB": 0, "least_gap_within_one_spin_at_the_k_point_eV": 4.22, "energies_of_other_net_spins_above_it_unrelaxed_eV": {"2 μB": 4.27}}, "top_of_the_host's_phonon_bands_in_r²SCAN": "552 cm⁻¹, from the force constants of a perfect cell of 120 sites. Those lack the long-range field of the longest longitudinal optical waves, which may lie higher, or in a gap. Without that field a gap among the optical bands can also close, and a mode in it then isn't listed.", "local_modes": [{"r²SCAN_wavenumber_cm⁻¹": 863, "degeneracy": 1, "lies": "56% above the host's phonon bands", "motion": "It mainly stretches O#2–Si#1.", "shares_of_its_kinetic_energy": {"Si#1": 0.47, "O#2": 0.39, "O#3": 0.08, "O#4": 0.04}, "moves_for_a_longest_of_1": {"Si#1": "0.75 -0.35 -0.11", "O#2": "-0.83 0.48 0.28", "O#3": "-0.40 -0.18 -0.11", "O#4": "-0.05 0.30 -0.07", "O#5": "-0.02 0.01 0.08"}, "changes_of_bonds_with_those_moves": {"Si#1–O#2": 1.82, "Si#1–O#3": -0.9, "Si#1–O#4": -0.62, "Si#1–O#5": -0.18}, "direction_of_Si#1's_move": "83° from the c axis", "isotopes_in_r²SCAN": [{"change": "³⁰Si in place of ²⁸Si at Si#1", "wavenumber_cm⁻¹": 849, "shift_cm⁻¹": -13.6}, {"change": "¹⁸O in place of ¹⁶O at O#2", "wavenumber_cm⁻¹": 846, "shift_cm⁻¹": -16.8}], "by_method_cm⁻¹": {"r²SCAN": 863, "HSE06": 876, "PBEsol": 838, "RPBE": 837}, "methods'_range_as_%_of_their_mean": 4.5}, {"r²SCAN_wavenumber_cm⁻¹": 849, "degeneracy": 1, "lies": "54% above the host's phonon bands", "shares_of_its_kinetic_energy": {"Si#1": 0.47, "O#4": 0.26, "O#3": 0.24}, "moves_for_a_longest_of_1": {"Si#1": "0.43 0.90 0.07", "O#2": "0.07 -0.12 -0.04", "O#3": "-0.78 -0.48 -0.25", "O#4": "-0.04 -0.95 0.22", "O#5": "-0.02 -0.03 -0.06"}, "changes_of_bonds_with_those_moves": {"Si#1–O#2": -0.23, "Si#1–O#3": -1.76, "Si#1–O#4": 1.85, "Si#1–O#5": 0.12}, "direction_of_Si#1's_move": "86° from the c axis", "isotopes_in_r²SCAN": [{"change": "³⁰Si in place of ²⁸Si at Si#1", "wavenumber_cm⁻¹": 836, "shift_cm⁻¹": -13.3}], "by_method_cm⁻¹": {"r²SCAN": 849, "HSE06": 862, "PBEsol": 825, "RPBE": 825}, "methods'_range_as_%_of_their_mean": 4.4}, {"r²SCAN_wavenumber_cm⁻¹": 809, "degeneracy": 1, "lies": "47% above the host's phonon bands", "motion": "It mainly stretches O#5–Si#1.", "shares_of_its_kinetic_energy": {"O#5": 0.64, "Si#1": 0.21, "O#2": 0.06, "O#3": 0.05, "O#4": 0.04}, "moves_for_a_longest_of_1": {"Si#1": "0.02 -0.04 0.43", "O#2": "-0.26 0.15 0.07", "O#3": "0.23 0.13 0.06", "O#4": "-0.01 -0.23 0.04", "O#5": "-0.01 0.03 -1.00"}, "changes_of_bonds_with_those_moves": {"Si#1–O#2": 0.23, "Si#1–O#3": 0.18, "Si#1–O#4": 0.12, "Si#1–O#5": 1.43}, "direction_of_Si#1's_move": "6° from the c axis", "isotopes_in_r²SCAN": [{"change": "³⁰Si in place of ²⁸Si at Si#1", "wavenumber_cm⁻¹": 804, "shift_cm⁻¹": -4.5}, {"change": "¹⁸O in place of ¹⁶O at O#5", "no_value": "It then mixes with other modes, or no longer counts as local."}], "by_method_cm⁻¹": {"r²SCAN": 809, "HSE06": 819, "PBEsol": 783, "RPBE": 781}, "methods'_range_as_%_of_their_mean": 4.7}, {"r²SCAN_wavenumber_cm⁻¹": 781, "degeneracy": 1, "lies": "42% above the host's phonon bands", "shares_of_its_kinetic_energy": {"O#4": 0.3, "O#3": 0.26, "Si#1": 0.22, "O#2": 0.18}, "moves_for_a_longest_of_1": {"Si#1": "-0.09 0.10 -0.63", "O#2": "-0.63 0.36 0.27", "O#3": "0.77 0.42 0.30", "O#4": "0.00 -0.96 0.29", "O#5": "0.04 -0.03 0.22"}, "changes_of_bonds_with_those_moves": {"Si#1–O#2": 0.79, "Si#1–O#3": 1.09, "Si#1–O#4": 1.21, "Si#1–O#5": -0.85}, "direction_of_Si#1's_move": "12° from the c axis", "isotopes_in_r²SCAN": [{"change": "³⁰Si in place of ²⁸Si at Si#1", "wavenumber_cm⁻¹": 774, "shift_cm⁻¹": -6.8}]}], "light_atoms_in_r²SCAN": [{"atom": "Si#1", "neighbours_Å": {"O#2": 1.646, "O#3": 1.653, "O#4": 1.657, "O#5": 1.667}, "principal_axes": [{"axis": "-0.90 0.40 0.16", "force_constant_eV/Å²": 43.0, "own_wavenumber_cm⁻¹": 646, "quartiles_cm⁻¹": [260, 540, 860]}, {"axis": "-0.41 -0.91 -0.08", "force_constant_eV/Å²": 41.8, "own_wavenumber_cm⁻¹": 638, "quartiles_cm⁻¹": [270, 550, 850]}, {"axis": "0.11 -0.14 0.98", "force_constant_eV/Å²": 35.1, "own_wavenumber_cm⁻¹": 584, "quartiles_cm⁻¹": [240, 490, 780]}]}], "bonds_by_method_Å": {"mean from Si#1 to O#2, O#3, O#4 and O#5": {"r²SCAN": 1.656, "HSE06": 1.653, "PBEsol": 1.667, "RPBE": 1.669}}, "host_crystal": {"primitive_cell_Å": ["3.9352 0.0000 0.0000", "-1.9676 3.4080 0.0000", "0.0000 0.0000 6.1270"], "supercell_matrices": {"70 sites": [[2, -1, 0], [-1, -3, -1], [1, 3, -1]]}}, "run_times": ["r²SCAN relaxation, force constants and local modes, in VASP, in the small cell (70 atoms): 12,716 s on 16 vCPUs (AMD EPYC).", "HSE06 relaxation and displacements, in VASP, in the small cell (70 atoms): 8,068 s on 32 vCPUs (Intel Xeon).", "PBEsol relaxation and displacements, in VASP, in the small cell (70 atoms): 1,794 s on 16 vCPUs (AMD EPYC).", "RPBE relaxation and displacements, in VASP, in the small cell (70 atoms): 2,111 s on 16 vCPUs (AMD EPYC).", "r²SCAN single point at another spin, in VASP, in the small cell (70 atoms): 689 s on 16 vCPUs (AMD EPYC)."]}